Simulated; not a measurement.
{"formula": "Y2MoO4(SeO3)2", "space_group": "P-1", "property": "Bader charges", "method": {"name": "r²SCAN, with Bader's analysis of the density", "program": "our DFT code", "known_error": "In our tests on over 100 crystals, our DFT code's and VASP's mean charges of an element differed by 0.01 e in the median, and by about 0.3 e at most, in perchlorates, where our DFT code's match a calculation with all the electrons."}, "notes": ["Sites are numbered by element in the order of the structure's list, and are given only where an element's atoms differ by 0.05 e or more.", "A Bader charge is not an oxidation state: in a salt it's usually smaller, and in an alloy it also counts how the atoms share the space.", "Our own script averages the atoms' charges, and gives any maximum of the density on a bond between two like atoms of a non-metal or metalloid to those atoms.", "The remaining notes are on the crystal's structure and ground state.", "In a wide-gap oxide of Ti, V, Nb, Ta, Mo or W, the gap in r²SCAN is typically 0 to 15% below the measured edge of absorption, by our tests."], "structure": {"cell": {"a": 5.29, "b": 6.729, "c": 12.158, "alpha": 86.07, "beta": 83.93, "gamma": 69.92}, "sites": [["Y", "2i", 0.0881, 0.3871, 0.3525], ["Y", "2i", 0.167, 0.1962, 0.0474], ["Mo", "2i", 0.3647, 0.7759, 0.4369], ["Se", "2i", 0.2578, 0.9229, 0.7743], ["Se", "2i", 0.4, 0.6044, 0.1319], ["O", "2i", 0.1145, 0.727, 0.7803], ["O", "2i", 0.1298, 0.9965, 0.9053], ["O", "2i", 0.1442, 0.622, 0.4717], ["O", "2i", 0.1699, 0.0298, 0.391], ["O", "2i", 0.177, 0.5601, 0.0463], ["O", "2i", 0.1881, 0.6681, 0.2482], ["O", "2i", 0.3442, 0.3442, 0.6519], ["O", "2i", 0.4124, 0.2198, 0.2014], ["O", "2i", 0.4441, 0.8381, 0.0793], ["O", "2i", 0.4834, 0.7855, 0.5657]], "relaxed_in": "r²SCAN", "starting_structure": "a guess, made by putting other elements into another crystal's structure, and relaxing or resizing it with learned potentials"}, "values": {"mean_charges_e": {"Y": 2.34, "Mo": 2.75, "Se": 2.11, "O": -1.17}, "charges_of_unlike_sites_e": {"Se1": 2.15, "Se2": 2.07, "O1": -1.22, "O2": -1.22, "O3": -1.17, "O4": -1.05, "O5": -1.23, "O6": -1.18, "O7": -1.06, "O8": -1.23, "O9": -1.23, "O10": -1.06}, "mean_basin_volumes_Å3": {"Y": 12.2, "Mo": 10.2, "Se": 13.4, "O": 14.0}}, "ground_state": {"method": "r²SCAN", "program": "our DFT code", "energy_above_hull_meV_per_atom": 0, "magnetic_order": "none"}, "run_times": {"this_property": ["Our DFT code, r²SCAN single point with Bader charges (30 atoms, 112 k-points): 31 s on 16 vCPUs (AMD EPYC)."]}}